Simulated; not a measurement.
{"material": "Pnma CaMnO₃(001) on F-43m AlP(110)", "family": "junctions of semiconductors and insulators", "design": {"substrate": "AlP", "film": "CaMnO3", "fit": 1}, "method": "One abrupt interface between two stoichiometric slabs in vacuum, at 0 K, with the film strained to the substrate. Indices are on the axes of each space group's standard setting. Each crystal was relaxed beforehand in r²SCAN+rVV10 in VASP. The learned potential PET-MAD ranked its faces and endings, and with D3 chose the arrangement, and but for magnetic metals and some other magnets set the film's thinning and inner displacements and each slab's far face, which DFT holds as they are. r²SCAN+rVV10 in our DFT code (PAW, 480 eV, dipole correction) relaxed up to 6 Å on each side of the interface, and the same atoms of each slab alone, for up to three pairs of endings. The values are those of the pair with the highest work of separation less the cost of its two cuts, which is the potential's less what the bare slabs gain in DFT. Band edges are those of the unstrained bulk crystals in HSE06, plus any spin–orbit shift from r²SCAN in VASP, lined up by the atoms' potentials in each slab's middle, and followed to the interface along any field there.", "check_against_measurements": {"summary": "The valence offsets were compared with published measurements on 103 pairs, whatever face was measured, and the conduction offsets on 40, many of them derived from measured gaps. They were 0.91 and 0.93 eV off (root mean square). Half of the valence offsets were within 0.38 eV, but 19 missed by over 1 eV, and the worst by 3.9 eV. Sorted afterwards, those with a face that is said to be made neutral by a partly filled plane, or with a warning of a field, did no better than predicting no change, and those with a gap of over 6 eV were about 1.2 eV off. The work and the dipole are unchecked. About a fifth of the library was added after this comparison: most of its magnets, ordered alloys and semimetals, every crystal of over 24 atoms, and those with Pr, Nd or a noble gas.", "properties": {"valence offset": {"bar": "missed, with a mean error in a change of 0.92 eV, against a bar of 0.35 and 1.76 for predicting no change", "least_change_taken_as_resolved": "0.95 eV"}, "conduction offset": {"bar": "missed, with a mean error in a change of 0.70 eV, against a bar of 0.35 and 1.42 for predicting no change", "least_change_taken_as_resolved": "0.95 eV"}}}, "known_limit": "Our DFT code often warns that a k-mesh, which is shifted off Γ, lacks the crystal's symmetry. For 107 bulk crystals with that warning, the HSE06 gaps were within 0.1 eV of VASP's. Its effect on the slabs is untested.", "warnings": ["Real CaMnO₃ has another antiferromagnetic order than this one.", "HSE06 can miss a magnet's gap by over 1 eV. It makes those of iron(III)'s and chromium(III)'s oxides too wide, and those of manganese(II)'s compounds too narrow.", "Nothing tests how far the two crystals would react in time, or whether this interface could be grown. Other faces, endings or oxygen contents can give very different values."], "substrate": {"formula": "AlP", "space_group": "F-43m", "lattice_lengths_A": [5.464, 5.464, 5.464], "face": "(110)", "cells_in_the_ending": 1, "outer_planes_before_relaxing": "AlP, AlP at 1.9 Å", "on_the_relaxed_bare_face": "each element's outermost atom lies at a depth of 0.0 Å for P and 0.6 Å for Al", "hse06_gap_eV": 2.27, "r2scan_rvv10_gap_without_spin_orbit_coupling_eV": 1.86, "spin_orbit_coupling_included": false, "bare_ionisation_energy_eV": 6.28, "bare_electron_affinity_eV": 4.02}, "film": {"formula": "CaMnO3", "space_group": "Pnma", "lattice_lengths_A": [5.281, 7.41, 5.243], "face": "(001)", "cells_in_the_ending": 1, "outer_planes_before_relaxing": "O₂, O at 0.7 Å, Ca₂Mn₂ at 1.1 Å, O at 1.5 Å", "on_the_relaxed_bare_face": "each element's outermost atom lies at a depth of 0.0 Å for O, 0.8 Å for Ca and 1.0 Å for Mn", "space_group_note": "The group is that without the spins. The cell was relaxed in a magnetic order of lower symmetry.", "note": "The lattice lengths are the unstrained crystal's, and the bare levels the strained film's.", "hse06_gap_eV": 1.91, "r2scan_rvv10_gap_without_spin_orbit_coupling_eV": 1.12, "spin_orbit_coupling_included": false, "bare_ionisation_energy_eV": 7.29, "bare_electron_affinity_eV": 5.38}, "fit": "1 cell of CaMnO₃(001) on 2 of AlP(110), with [100] along [001], in 42.2 Å² and 130 atoms; the film is strained by +4.3% and +3.5% in the plane and −2.6% along its normal", "values": {"valence_offset_eV": -1.62, "conduction_offset_eV": -1.98, "work_of_separation_J_per_m2": 2.04, "shortest_distance_across_A": 1.76, "interface_dipole_eV": -0.61, "alignment": "staggered (type II), with the lower conduction edge in CaMnO₃ and the higher valence edge in AlP"}, "standard_errors": {}, "definitions": {"valence_offset_eV": "The film's valence edge less the substrate's.", "conduction_offset_eV": "The film's conduction edge less the substrate's.", "work_of_separation_J_per_m2": "The energy to part the interface into two relaxed slabs, with the film still strained.", "shortest_distance_across_A": "The shortest distance between an atom of the substrate and one of the film.", "interface_dipole_eV": "How far joining raises the film's levels against the substrate's, from where a common vacuum level puts them."}, "search": ["the learned potential PET-MAD, with D3's dispersion, relaxed 32 placings, and has a work of separation of 2.12 J/m² for this one", "AlP ends, before relaxing and in one cell of its face, in AlP, AlP at 1.9 Å", "CaMnO₃ ends, before relaxing and in one cell of its face, in O₂, O at 0.7 Å, Ca₂Mn₂ at 1.1 Å, O at 1.5 Å", "the potential has no spin, and was given Ge in place of Mn"], "other_endings": [], "bonding": "shortest distance across 1.76 Å (O–Al, the film's atom first); contacts within 1.17 times their covalent radii and 0.7 Å of both atoms' shortest: O–Al 4.7 per nm² at 1.76–1.78 Å, Ca–P 2.4 per nm² at 3.14 Å", "magnetism": ["bulk CaMnO₃ is antiferromagnetic, with 2.7 µB on Mn, which came lowest from 4 collinear starts in VASP's r²SCAN before it was relaxed, by 2 meV for each magnetic atom; longer and non-collinear orders weren't tried, and the real crystal's may differ", "in our DFT code's spheres, which differ from VASP's, its magnetic atoms nearest the interface have 2.4 to 3.0 µB on Mn, against 2.2 µB on Mn at the bare face; inside the slab they have 2.5 µB on Mn", "CaMnO₃'s cells are counted as magnetic ones, and its slab's moments needn't cancel", "with spins started as in the bulk, the joined cell has 0.0 µB, and its parts 0.0"], "moments_of_the_structures_atoms_bohr_magnetons": [0.0, -0.0, 0.0, 0.0, 0.0, -0.0, -0.0, 0.0, 0.0, -0.0, -0.0, 0.0, 0.01, 0.0, -0.0, 0.03, 0.0, 0.02, -0.0, 0.34, -0.0, -0.0, 0.0, -0.0, 0.0, -0.0, -0.0, -0.0, -0.0, -0.0, -0.0, -0.0, -0.0, 0.0, -0.0, 0.0, 0.0, 0.02, -0.0, -0.02, -0.09, 0.09, -0.0, 0.0, 2.31, -2.31, -0.0, -0.0, -0.02, 0.02, 0.0, -0.0, -0.0, 0.0, 2.54, -2.53, -0.0, 0.0, -0.04, 0.04, -0.04, 0.04, -0.0, -0.0, 2.51, -2.5, 0.0, -0.0, -0.05, 0.04, -0.04, 0.03, -0.01, -0.0, 2.5, -2.49, -0.0, -0.0, -0.04, 0.04, -0.04, 0.04, -0.0, -0.0, 2.5, -2.49, -0.0, -0.01, -0.04, 0.04, -0.04, 0.03, -0.0, 0.0, 2.51, -2.49, -0.0, -0.0, -0.05, 0.03, -0.05, 0.04, 0.0, -0.0, 2.52, -2.51, 0.0, -0.0, -0.04, 0.06, -0.06, 0.04, 0.0, 0.0, 2.51, -2.61, -0.0, 0.03, -0.07, 0.03, -0.01, 0.01, 0.05, 0.0, 2.39, -3.01, 0.0, 0.08, -0.01, 0.02], "structure": {"cell_A": [[0.0, 5.464, 0.0], [-7.727, 0.0, 0.0], [0.0, 0.0, 56.0]], "symbols": "Al P Al P Al P Al P Al P Al P Al P Al P Al P Al P Al P Al P Al P Al P Al P Al P Al P Al P Al P Al P O O O Ca Mn Mn Ca O O O O O O Ca Mn Mn Ca O O O O O O Ca Mn Mn Ca O O O O O O Ca Mn Mn Ca O O O O O O Ca Mn Mn Ca O O O O O O Ca Mn Mn Ca O O O O O O Ca Mn Mn Ca O O O O O O Ca Mn Mn Ca O O O O O O Ca Mn Mn Ca O O O", "substrate_atoms": 40, "positions_from_the_learned_potential_A": [[-1.94, 2.33, 7.8], [-3.87, 1.22, 7.19], [-3.86, 0.0, 9.21], [-1.93, 4.1, 9.31], [-1.93, 2.72, 11.24], [-3.86, 1.34, 11.2], [-3.86, 0.0, 13.15], [-1.93, 4.1, 13.15], [-1.93, 2.73, 15.08], [-3.86, 1.37, 15.08], [-3.86, 0.0, 17.01], [-1.93, 4.1, 17.01], [-1.93, 2.73, 18.95], [-3.86, 1.37, 18.95], [-3.86, 5.45, 20.88], [-1.93, 4.09, 20.86], [-1.93, 2.75, 22.83], [-3.86, 1.38, 22.78], [-3.87, 5.38, 24.64], [-1.93, 4.03, 24.76], [-5.8, 2.33, 7.8], [-0.0, 1.22, 7.19], [-0.0, 0.0, 9.21], [-5.8, 4.1, 9.31], [-5.79, 2.72, 11.24], [-7.73, 1.34, 11.2], [0.0, 0.0, 13.15], [-5.8, 4.1, 13.15], [-5.8, 2.73, 15.08], [0.0, 1.37, 15.08], [0.0, 0.0, 17.01], [-5.8, 4.1, 17.01], [-5.8, 2.73, 18.95], [0.0, 1.37, 18.95], [-0.0, 5.45, 20.88], [-5.8, 4.09, 20.87], [-5.8, 2.74, 22.84], [-0.0, 1.38, 22.78], [-7.72, 5.38, 24.63], [-5.8, 4.02, 24.78], [-0.15, 4.16, 48.81], [-3.71, 4.16, 48.81], [-5.79, 0.1, 47.9], [-1.93, 2.87, 47.98], [-3.86, 0.01, 47.67], [-0.0, 0.01, 47.67], [-5.79, 3.18, 48.1], [-1.93, 0.4, 47.51], [-7.52, 1.79, 46.97], [-4.07, 1.79, 46.96], [-7.54, 4.47, 46.16], [-4.05, 4.47, 46.15], [-1.93, 2.91, 45.6], [-5.8, 0.34, 45.34], [-3.86, 2.81, 45.3], [-0.0, 2.81, 45.31], [-1.93, 5.29, 45.16], [-5.79, 2.7, 45.0], [-0.24, 1.2, 44.26], [-3.63, 1.2, 44.26], [-0.24, 3.89, 43.73], [-3.62, 3.89, 43.73], [-5.8, 5.43, 43.03], [-1.92, 2.53, 42.8], [-3.86, 0.04, 42.73], [-0.0, 0.04, 42.73], [-5.81, 3.02, 42.66], [-1.92, 0.12, 42.43], [-7.49, 1.64, 41.68], [-4.12, 1.66, 41.69], [-7.49, 4.37, 41.23], [-4.12, 4.4, 41.22], [-1.92, 2.85, 40.47], [-5.81, 0.29, 40.24], [-3.86, 2.78, 40.18], [-0.0, 2.78, 40.18], [-1.92, 5.27, 40.11], [-5.8, 2.71, 39.88], [-0.23, 1.18, 39.13], [-3.61, 1.16, 39.13], [-0.24, 3.92, 38.67], [-3.61, 3.89, 38.66], [-5.8, 5.43, 37.92], [-1.92, 2.53, 37.69], [-3.86, 0.04, 37.62], [-0.0, 0.04, 37.62], [-5.81, 3.02, 37.55], [-1.92, 0.12, 37.32], [-7.49, 1.64, 36.57], [-4.12, 1.66, 36.58], [-7.49, 4.37, 36.12], [-4.12, 4.4, 36.11], [-1.92, 2.85, 35.37], [-5.81, 0.29, 35.14], [-3.86, 2.78, 35.07], [-0.0, 2.78, 35.07], [-1.92, 5.27, 35.0], [-5.8, 2.71, 34.77], [-0.23, 1.18, 34.02], [-3.61, 1.16, 34.03], [-0.24, 3.92, 33.57], [-3.61, 3.89, 33.56], [-5.8, 5.43, 32.81], [-1.92, 2.53, 32.58], [-3.86, 0.04, 32.52], [-0.0, 0.04, 32.51], [-5.81, 3.02, 32.45], [-1.92, 0.12, 32.22], [-7.52, 1.65, 31.46], [-4.07, 1.65, 31.47], [-7.52, 4.37, 30.92], [-4.06, 4.38, 30.92], [-1.93, 2.87, 30.13], [-5.8, 0.32, 30.13], [-3.88, 2.76, 29.92], [-7.71, 2.76, 29.91], [-1.93, 5.38, 30.0], [-5.8, 2.66, 29.7], [-0.14, 1.11, 28.96], [-3.73, 1.11, 28.96], [-0.06, 3.59, 28.14], [-3.81, 3.59, 28.15], [-5.79, 5.4, 27.85], [-1.93, 2.31, 27.14], [-3.86, 5.33, 27.64], [-7.73, 5.33, 27.63], [-5.79, 2.37, 27.21], [-1.93, 5.36, 27.65], [-7.68, 0.91, 26.18], [-3.91, 0.91, 26.18]], "relaxed_positions_A": [[-1.94, 2.33, 7.8], [-3.87, 1.22, 7.19], [-3.86, 0.0, 9.21], [-1.93, 4.1, 9.31], [-1.93, 2.72, 11.24], [-3.86, 1.34, 11.2], [-3.86, 0.0, 13.15], [-1.93, 4.1, 13.15], [-1.93, 2.73, 15.08], [-3.86, 1.37, 15.08], [-3.86, 0.0, 17.01], [-1.93, 4.1, 17.01], [-1.93, 2.73, 18.95], [-3.86, 1.37, 18.95], [-3.87, 5.47, 20.89], [-1.93, 4.1, 20.88], [-1.93, 2.69, 22.8], [-3.88, 1.37, 22.82], [-3.98, 5.48, 24.76], [-1.94, 4.26, 24.54], [-5.8, 2.33, 7.8], [-0.0, 1.22, 7.19], [-0.0, 0.0, 9.21], [-5.8, 4.1, 9.31], [-5.79, 2.72, 11.24], [-7.73, 1.34, 11.2], [0.0, 0.0, 13.15], [-5.8, 4.1, 13.15], [-5.8, 2.73, 15.08], [0.0, 1.37, 15.08], [0.0, 0.0, 17.01], [-5.8, 4.1, 17.01], [-5.8, 2.73, 18.95], [0.0, 1.37, 18.95], [0.01, 5.47, 20.89], [-5.79, 4.1, 20.88], [-5.78, 2.8, 22.86], [0.03, 1.38, 22.8], [-7.63, 5.49, 24.73], [-5.8, 3.98, 24.88], [-0.22, 3.68, 48.82], [-3.79, 3.69, 48.82], [-5.87, -0.38, 47.91], [-2.0, 2.4, 47.99], [-3.93, -0.46, 47.68], [-0.08, -0.46, 47.68], [-5.87, 2.7, 48.12], [-2.0, -0.08, 47.52], [-7.59, 1.32, 46.98], [-4.15, 1.31, 46.97], [-7.61, 4.0, 46.17], [-4.12, 4.0, 46.17], [-2.0, 2.44, 45.61], [-5.87, -0.13, 45.35], [-3.93, 2.33, 45.31], [-0.08, 2.33, 45.32], [-2.0, 4.81, 45.17], [-5.87, 2.22, 45.01], [-0.31, 0.73, 44.28], [-3.7, 0.72, 44.27], [-0.31, 3.42, 43.75], [-3.69, 3.42, 43.74], [-5.87, 4.96, 43.04], [-1.99, 2.06, 42.81], [-3.94, -0.43, 42.74], [-0.07, -0.43, 42.74], [-5.88, 2.55, 42.67], [-2.0, -0.35, 42.44], [-7.56, 1.16, 41.69], [-4.19, 1.19, 41.7], [-7.57, 3.9, 41.24], [-4.19, 3.92, 41.23], [-2.0, 2.38, 40.48], [-5.88, -0.19, 40.26], [-3.94, 2.3, 40.19], [-0.07, 2.3, 40.19], [-1.99, 4.79, 40.12], [-5.87, 2.23, 39.89], [-0.31, 0.71, 39.14], [-3.68, 0.68, 39.15], [-0.31, 3.44, 38.68], [-3.68, 3.42, 38.68], [-5.87, 4.96, 37.93], [-1.99, 2.06, 37.7], [-3.94, -0.43, 37.63], [-0.07, -0.43, 37.63], [-5.88, 2.55, 37.56], [-2.0, -0.35, 37.33], [-7.56, 1.16, 36.58], [-4.19, 1.19, 36.59], [-7.57, 3.9, 36.13], [-4.19, 3.92, 36.12], [-2.0, 2.38, 35.38], [-5.88, -0.19, 35.15], [-3.94, 2.3, 35.08], [-0.07, 2.3, 35.08], [-1.99, 4.79, 35.01], [-5.87, 2.23, 34.78], [-0.31, 0.71, 34.03], [-3.68, 0.68, 34.04], [-0.31, 3.44, 33.58], [-3.68, 3.42, 33.57], [-5.87, 4.96, 32.82], [-1.99, 2.06, 32.6], [-3.94, -0.43, 32.53], [-0.07, -0.43, 32.53], [-5.88, 2.55, 32.46], [-2.0, -0.35, 32.23], [-7.58, 1.19, 31.53], [-4.17, 1.17, 31.51], [-7.58, 3.93, 31.0], [-4.16, 3.89, 30.96], [-2.0, 2.4, 30.2], [-5.89, -0.19, 30.14], [-3.98, 2.29, 29.97], [-7.82, 2.25, 29.98], [-1.95, 4.75, 29.96], [-5.84, 2.15, 29.74], [-0.3, 0.71, 28.99], [-3.67, 0.62, 29.0], [-0.13, 3.21, 28.31], [-3.87, 3.23, 28.33], [-5.82, 5.05, 27.82], [-1.97, 1.9, 27.49], [-3.95, 4.96, 27.62], [-7.8, 4.9, 27.53], [-5.91, 2.06, 27.36], [-2.02, 4.82, 27.43], [-7.75, 0.88, 26.27], [-3.96, 0.87, 26.32]], "largest_force_eV_per_A": 0.054}, "run_times": ["structure search with the learned potential PET-MAD and D3 (130 atoms): 407 s on 16 vCPUs (AMD EPYC).", "r²SCAN+rVV10 potentials and edges of a bulk crystal in our DFT code, 2 runs (2 to 20 atoms): 11 to 12 s each on 16 vCPUs (AMD EPYC).", "HSE06 band edges of a bulk crystal in our DFT code, 2 runs (2 to 20 atoms): 4 to 27 s each on 16 vCPUs (AMD EPYC).", "r²SCAN+rVV10 relaxation of a slab in our DFT code, 4 runs (40 to 130 atoms): 35 to 3,802 s each on 16 vCPUs (AMD EPYC, Intel Xeon).", "r²SCAN+rVV10 single point of a slab in our DFT code, 3 runs (40 to 130 atoms): 23 to 369 s each on 16 vCPUs (AMD EPYC, Intel Xeon)."]}